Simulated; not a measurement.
{"material": "Pca2₁ CoAsS(010) on P-4m2 Ga₂AsP(001) [zincblende (100)]", "family": "junctions of semiconductors and insulators", "design": {"substrate": "Ga2AsP", "film": "CoAsS", "fit": 1}, "method": "One abrupt interface between two stoichiometric slabs in vacuum, at 0 K, with the film strained to the substrate. Indices are on the axes of each space group's standard setting. Each crystal was relaxed beforehand in r²SCAN+rVV10 in VASP. The learned potential PET-MAD ranked its faces and endings, and with D3 chose the arrangement, and but for magnetic metals and some other magnets set the film's thinning and inner displacements and each slab's far face, which DFT holds as they are. r²SCAN+rVV10 in our DFT code (PAW, 480 eV, dipole correction) relaxed up to 6 Å on each side of the interface, and the same atoms of each slab alone, for up to three pairs of endings. The values are those of the pair with the highest work of separation less the cost of its two cuts, which is the potential's less what the bare slabs gain in DFT. A further search with PET-MAD and D3 then tried Ga₂AsP(001) with endings that keep alternate atoms of a plane, as on a chessboard. Its best pair of endings was relaxed in the same way, with its next if that was within 0.5 J/m², unless the potential put them over 1.5 J/m² behind the first search's best. They're ranked against single points of the first search's leading pair on that build, whose relaxed bare film they use where they share it. In that ranking the cuts' costs are from the bare slabs' DFT energies. Any lead of under 0.4 J/m² then counts as a tie, as does one against a further pair that rests on the cost of a slab whose two faces are unlike. Band edges are those of the unstrained bulk crystals in HSE06, plus any spin–orbit shift, lined up by the atoms' potentials in each slab's middle, and followed to the interface along any field there. The spin–orbit shifts of Ga₂AsP and CoAsS are from r²SCAN in VASP.", "check_against_measurements": {"summary": "The valence offsets were compared with published measurements on 103 pairs, whatever face was measured, and the conduction offsets on 40, many of them derived from measured gaps. They were 0.91 and 0.93 eV off (root mean square). Half of the valence offsets were within 0.38 eV, but 19 missed by over 1 eV, and the worst by 3.9 eV. Sorted afterwards, those with a face that is said to be made neutral by a partly filled plane, or with a warning of a field, did no better than predicting no change, and those with a gap of over 6 eV were about 1.2 eV off. The work and the dipole are unchecked. About a fifth of the library was added after this comparison: most of its magnets, ordered alloys and semimetals, every crystal of over 24 atoms, and those with Pr, Nd or a noble gas.", "properties": {"valence offset": {"bar": "missed, with a mean error in a change of 0.92 eV, against a bar of 0.35 and 1.76 for predicting no change", "least_change_taken_as_resolved": "0.95 eV"}, "conduction offset": {"bar": "missed, with a mean error in a change of 0.70 eV, against a bar of 0.35 and 1.42 for predicting no change", "least_change_taken_as_resolved": "0.95 eV"}}}, "warnings": ["Under this face, Ga₂AsP's ordered cell has planes with unlike shares of As and P, where a random alloy's are alike. So its bare levels and the values belong to this ordering and ending, and needn't be the alloy's.", "Ga₂AsP is a small ordered cell, which stands for a crystal whose mixed atoms are usually disordered. Its gap and band edges may differ from a random one's by a few tenths of an eV.", "Nothing tests how far the two crystals would react in time, or whether this interface could be grown. Other faces, endings or oxygen contents can give very different values."], "caution": "Some of these results are doubtful; see the notes after them.", "substrate": {"formula": "Ga2AsP", "space_group": "P-4m2", "lattice_lengths_A": [3.912, 3.912, 5.561], "face": "(001)", "cells_in_the_ending": 2, "outer_planes_before_relaxing": "Ga, P₂ at 1.3 Å, Ga₂ at 2.7 Å", "on_the_relaxed_bare_face": "each element's outermost atom lies at a depth of 0.0 Å for Ga, 0.2 Å for P and 3.1 Å for As", "hse06_gap_eV": 1.76, "r2scan_rvv10_gap_without_spin_orbit_coupling_eV": 1.45, "spin_orbit_coupling_included": true, "bare_ionisation_energy_eV": 5.09, "bare_electron_affinity_eV": 3.33}, "film": {"formula": "CoAsS", "space_group": "Pca2_1", "lattice_lengths_A": [5.544, 5.55, 5.539], "face": "(010)", "cells_in_the_ending": 1, "outer_planes_before_relaxing": "S₂, Co₂ at 0.6 Å, As₂ at 1.3 Å, As₂ at 2.8 Å", "on_the_relaxed_bare_face": "each element's outermost atom lies at a depth of 0.0 Å for S, 0.7 Å for Co and 1.2 Å for As", "note": "The lattice lengths are the unstrained crystal's, and the bare levels the strained film's.", "hse06_gap_eV": 1.74, "r2scan_rvv10_gap_without_spin_orbit_coupling_eV": 1.12, "spin_orbit_coupling_included": true, "bare_ionisation_energy_eV": 6.08, "bare_electron_affinity_eV": 4.33}, "fit": "1 cell of CoAsS(010) on 2 of Ga₂AsP(001), with [100] along [110], in 30.6 Å² and 80 atoms; the film is strained by −0.1% and −0.2% in the plane and +0.1% along its normal", "values": {"valence_offset_eV": -0.46, "conduction_offset_eV": -0.48, "work_of_separation_J_per_m2": null, "shortest_distance_across_A": 2.38, "interface_dipole_eV": null, "alignment": "staggered (type II), with the lower conduction edge in CoAsS and the higher valence edge in Ga₂AsP"}, "standard_errors": {"work_of_separation_J_per_m2": null, "valence_offset_eV": 0.26, "conduction_offset_eV": 0.26, "interface_dipole_eV": null, "shortest_distance_across_A": 0.13}, "definitions": {"valence_offset_eV": "The film's valence edge less the substrate's.", "conduction_offset_eV": "The film's conduction edge less the substrate's.", "work_of_separation_J_per_m2": "The energy to part the interface into two relaxed slabs, with the film still strained.", "shortest_distance_across_A": "The shortest distance between an atom of the substrate and one of the film.", "interface_dipole_eV": "How far joining raises the film's levels against the substrate's, from where a common vacuum level puts them.", "standard_errors": "Rough allowances for tied endings, a field in a slab, charge in r²SCAN's bands or a semimetal's gap on the k-mesh. They aren't statistical, and leave out the method's own error."}, "search": ["Ga₂AsP(001) is made neutral by a partly filled outer plane, and ends, before relaxing and in 2 cells of its face, in Ga, P₂ at 1.3 Å, Ga₂ at 2.7 Å", "CoAsS ends, before relaxing and in one cell of its face, in S₂, Co₂ at 0.6 Å, As₂ at 1.3 Å, As₂ at 2.8 Å", "Ga₂AsP's indices are on its ordered cell's axes, and its (001) is the (100) face of its parent zincblende"], "other_endings": null, "bonding": "shortest distance across 2.38 Å (S–Ga, the film's atom first); contacts within 1.17 times their covalent radii and 0.7 Å of both atoms' shortest: S–Ga 6.5 per nm² at 2.38–2.45 Å, Co–P 6.5 per nm² at 2.45–2.58 Å, Co–Ga 3.3 per nm² at 2.81 Å", "structure": {"cell_A": [[3.912, 3.912, 0.0], [-3.912, 3.912, 0.0], [0.0, 0.0, 56.0]], "symbols": "Ga As As Ga Ga P P Ga Ga As As Ga Ga P P Ga Ga As As Ga Ga P P Ga Ga As As Ga Ga P P Ga S S Co Co As As As As Co Co S S S S Co Co As As As As Co Co S S S S Co Co As As As As Co Co S S S S Co Co As As As As Co Co S S", "substrate_atoms": 32, "positions_from_the_learned_potential_A": [[-1.96, 3.92, 6.88], [3.59, 3.92, 7.0], [0.32, 3.92, 6.99], [0.0, 5.87, 8.53], [-0.0, 1.96, 8.52], [-1.96, 5.86, 9.9], [-1.95, 1.96, 9.9], [1.96, 3.91, 11.23], [-1.96, 3.91, 11.23], [0.0, 0.0, 12.67], [0.0, 3.91, 12.67], [0.0, 5.87, 14.11], [0.0, 1.96, 14.11], [1.96, 1.96, 15.45], [1.96, 5.87, 15.45], [1.96, 3.91, 16.79], [-1.96, 3.91, 16.79], [0.0, 0.0, 18.23], [0.0, 3.91, 18.23], [0.0, 5.87, 19.67], [0.0, 1.96, 19.67], [1.96, 1.96, 21.01], [1.96, 5.87, 21.01], [1.98, 3.91, 22.33], [-1.97, 3.91, 22.37], [3.88, 3.88, 23.81], [0.03, 3.93, 23.75], [0.05, 5.82, 25.29], [0.04, 2.0, 25.19], [-2.02, 5.52, 26.6], [-1.87, 2.19, 26.61], [2.2, 3.84, 26.7], [-2.25, 5.2, 49.12], [-1.26, 2.28, 49.12], [-0.42, 4.21, 48.44], [-0.27, 0.44, 48.44], [1.64, 3.25, 47.93], [0.69, 6.21, 47.93], [-1.27, 4.26, 46.37], [-0.32, 1.3, 46.36], [1.66, 2.34, 45.67], [1.6, 6.19, 45.66], [0.62, 4.25, 45.07], [-0.31, 7.23, 45.07], [-2.27, 5.28, 43.63], [-1.34, 2.3, 43.62], [-0.34, 4.24, 43.01], [-0.3, 0.37, 43.01], [1.64, 3.23, 42.29], [0.71, 6.21, 42.29], [-1.25, 4.25, 40.85], [-0.31, 1.27, 40.85], [1.66, 2.32, 40.13], [1.62, 6.2, 40.13], [0.61, 4.25, 39.51], [-0.31, 7.24, 39.51], [-2.27, 5.28, 38.07], [-1.34, 2.3, 38.07], [-0.34, 4.24, 37.45], [-0.3, 0.37, 37.45], [1.64, 3.23, 36.73], [0.71, 6.21, 36.73], [-1.25, 4.25, 35.29], [-0.31, 1.27, 35.29], [1.66, 2.32, 34.57], [1.62, 6.2, 34.57], [0.61, 4.25, 33.95], [-0.31, 7.24, 33.95], [-2.26, 5.28, 32.52], [-1.34, 2.29, 32.51], [-0.35, 4.23, 31.9], [-0.29, 0.38, 31.9], [1.65, 3.23, 31.2], [0.71, 6.2, 31.2], [-1.29, 4.24, 29.71], [-0.29, 1.33, 29.7], [1.7, 2.33, 29.05], [1.6, 6.19, 29.0], [0.64, 4.23, 28.54], [-0.27, 7.22, 28.54]], "relaxed_positions_A": [[-1.96, 3.92, 6.88], [3.59, 3.92, 7.0], [0.32, 3.92, 6.99], [0.0, 5.87, 8.53], [-0.0, 1.96, 8.52], [-1.96, 5.86, 9.9], [-1.95, 1.96, 9.9], [1.96, 3.91, 11.23], [-1.96, 3.91, 11.23], [0.0, 0.0, 12.67], [0.0, 3.91, 12.67], [0.0, 5.87, 14.11], [0.0, 1.96, 14.11], [1.96, 1.96, 15.45], [1.96, 5.87, 15.45], [1.96, 3.91, 16.79], [-1.96, 3.91, 16.79], [0.0, 0.0, 18.23], [0.0, 3.91, 18.23], [0.0, 5.87, 19.67], [0.0, 1.96, 19.67], [1.96, 1.96, 21.01], [1.96, 5.87, 21.01], [1.98, 3.91, 22.33], [-1.97, 3.91, 22.37], [3.88, 3.89, 23.81], [0.03, 3.94, 23.75], [0.05, 5.82, 25.31], [0.05, 2.0, 25.19], [-2.02, 5.49, 26.6], [-1.85, 2.17, 26.62], [2.2, 3.82, 26.72], [-2.25, 5.2, 49.13], [-1.26, 2.28, 49.13], [-0.42, 4.21, 48.45], [-0.27, 0.44, 48.45], [1.64, 3.25, 47.94], [0.69, 6.21, 47.94], [-1.27, 4.26, 46.38], [-0.32, 1.3, 46.38], [1.66, 2.34, 45.68], [1.6, 6.19, 45.68], [0.62, 4.25, 45.09], [-0.31, 7.23, 45.08], [-2.27, 5.28, 43.64], [-1.35, 2.29, 43.64], [-0.34, 4.24, 43.03], [-0.3, 0.36, 43.02], [1.64, 3.23, 42.31], [0.71, 6.21, 42.31], [-1.25, 4.25, 40.86], [-0.31, 1.27, 40.86], [1.66, 2.32, 40.14], [1.62, 6.19, 40.14], [0.61, 4.25, 39.53], [-0.31, 7.24, 39.53], [-2.27, 5.28, 38.08], [-1.35, 2.29, 38.08], [-0.34, 4.24, 37.47], [-0.3, 0.36, 37.47], [1.64, 3.23, 36.75], [0.71, 6.21, 36.75], [-1.25, 4.25, 35.3], [-0.31, 1.27, 35.3], [1.66, 2.32, 34.58], [1.62, 6.19, 34.58], [0.61, 4.25, 33.97], [-0.31, 7.24, 33.97], [-2.27, 5.28, 32.53], [-1.34, 2.29, 32.52], [-0.35, 4.23, 31.91], [-0.3, 0.37, 31.91], [1.64, 3.23, 31.21], [0.7, 6.2, 31.2], [-1.3, 4.23, 29.72], [-0.3, 1.32, 29.72], [1.69, 2.34, 29.06], [1.59, 6.17, 29.02], [0.61, 4.23, 28.54], [-0.27, 7.21, 28.54]], "largest_force_eV_per_A": 0.031}, "notes_on_the_results": {"warnings": ["Ga₂AsP's bare levels, and so the dipole, are those of its partly filled plane, and may be far from a real surface's. So may the line-up, where the crystals hardly bond.", "The joined cell has rearranged, moving an atom of Ga in Ga₂AsP by 1.2 Å, and another search could end elsewhere.", "Another arrangement ties with the reported one, so its values could have come first.", "The comparison with measurements had no search of the whole zone, and took every spin–orbit shift from r²SCAN, so it doesn't test how the edges of CoAsS are found here."], "why_null": "Values of other_endings, work_of_separation_J_per_m2 and interface_dipole_eV that aren't known to be sound are left out."}, "run_times": ["structure search with the learned potential PET-MAD and D3 (80 atoms): 154 s on 16 vCPUs (AMD EPYC).", "r²SCAN+rVV10 potentials and edges of a bulk crystal in our DFT code, 2 runs (4 to 12 atoms): 7 to 11 s each on 16 vCPUs (Intel Xeon).", "HSE06 band edges of a bulk crystal in our DFT code, 2 runs (4 to 12 atoms): 6 to 16 s each on 16 vCPUs (AMD EPYC).", "r²SCAN+rVV10 relaxation of a slab in our DFT code, 5 runs (32 to 80 atoms): 29 to 569 s each on 16 vCPUs (AMD EPYC, Intel Xeon).", "r²SCAN+rVV10 single point of a slab in our DFT code, 5 runs (32 to 80 atoms): 16 to 167 s each on 16 vCPUs (AMD EPYC, Intel Xeon).", "structure search with the learned potential PET-MAD and D3 (80 atoms): 126 s on 16 vCPUs (Intel Xeon).", "r²SCAN+rVV10 single point of a slab in our DFT code, 7 runs (32 to 80 atoms): 21 to 375 s each on 8 vCPUs (AMD EPYC, Intel Xeon).", "potentials and band edges of a bulk crystal in our DFT code, in r²SCAN+rVV10, 2 runs (4 to 12 atoms): 5 to 6 s each on 16 vCPUs (AMD EPYC).", "r²SCAN+rVV10 relaxation of a slab in our DFT code, 2 runs (80 atoms): 270 to 875 s each on 16 vCPUs (Intel Xeon).", "r²SCAN+rVV10 relaxation of a slab in our DFT code, 2 runs (32 atoms): 47 to 52 s each on 8 vCPUs (AMD EPYC).", "energies of bare slabs, with their faces cut and relaxed, in the learned potential PET-MAD with D3, 2 runs (32 atoms): 24 to 29 s each on 4 vCPUs (Intel Xeon).", "HSE06 band edges of Ga₂AsP, at listed points and over the zone, in our DFT code (4 atoms): 11 s on 16 vCPUs (Intel Xeon).", "HSE06 band edges of CoAsS, at listed points and over the zone, in our DFT code (12 atoms): 25 s on 16 vCPUs (Intel Xeon)."]}